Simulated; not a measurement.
{"subject": "Diffusion of Cu along the (10-12)[1-210] symmetric tilt boundary of Ru (hcp)", "series": ["Solutes and the host's own atoms diffusing along the (10-12)[1-210] symmetric tilt boundary of Ru (hcp), in which the moving element changes", "Diffusion of Cu along grain boundaries of Ru (hcp), in which the boundary changes", "Diffusion of Cu along the (10-12)[1-210] symmetric tilt boundary of metals, in which the host changes"], "method": "Plane-wave PAW r²SCAN, at a cutoff of 450 eV, with no spin–orbit coupling, zero-point energy, tunnelling or entropy. The periodic cell has 128 sites and one defect, 8.3 Å from its images. Its size is fixed, as are the atoms at its second boundary, 12.7 Å away. The perfect crystal's cell has 96 sites, and meshes that are about as dense. A learned potential proposed the defect's forms and the hops between them, some of several atoms at once, within about 4.5 Å of the boundary. An optimiser of ours then relaxed on r²SCAN's forces the forms that might be lowest, and the forms and saddles of the lowest routes, aiming at 0.03 eV/Å, on 6 k-points and with a Gaussian smearing of 0.25 eV. Those runs had no spin. It passed by those of the host's hops that the potential, corrected by the case's DFT results, put about 0.3 eV or more under their route's top. Each relaxed hop was traced from end to end, in steps that move no atom by more than about 1 Å, so a short one may have no points but its ends and its top. No frequencies were calculated. Each energy is a single point on 36 k-points, with a search for lower electronic states, extrapolated from a smearing of 0.15 eV. There the program solves a few k-points and interpolates to the rest, and the search's trials take a coarser mesh. The other methods are such single points on r²SCAN's deciding structures, on 36 k-points, scaled to their own volume of Ru: PBEsol (360 eV, lengths × 0.9954) and RPBE (360 eV, lengths × 1.0116). Lengths, charges and moments are r²SCAN's. A route is a chain of hops that carries Cu on without end, at least partly along the named direction, and its migration barrier is its highest point over that defect's lowest form. A guest and its vacancy or extra atom travel together, within about half the cell's width, so routes on which they part are left out. Each activation energy counts from the lowest state in its own cell, so where the boundary binds the mover it can have a higher one than the crystal and still carry more. An activation energy adds the cost of forming that defect from the lowest state of Cu in the same cell, with the host's atoms taken from or given to the perfect crystal.", "known_errors": "In random cases without a gap, a second search, twice as hard and on another potential, changed the easiest direction's value by 0.03 eV on average (2% of the mean value), and by over 0.1 eV in 4 of 32, and the other direction's by 0.02 eV on average (1% of the mean value), and by over 0.1 eV in 3 of 32. In tests, mostly of metals' grain boundaries, a new search in a cell of about twice the area changed the easiest direction's value by 0.15 eV on average (8% of the mean value), and by over 0.1 eV in 7 of 12, and the other direction's by 0.13 eV on average (6% of the mean value), and by over 0.1 eV in 3 of 11. One ordered boundary or interface at 0 K isn't a real one, which is more disordered and has many routes.", "lab_check": "This sort missed its lab check, of activation energies in metals. Differences between guests in one metal were off by 0.41 eV, or 148% of their measured size. Differences between metals' self-diffusion were off by 0.50 eV, or 54% of their measured size. Most guests' measurements are of the triple product, which includes segregation, and were compared with the route's top over the guest in the perfect crystal. The median of three of our higher-energy boundaries stood for a polycrystal. Each was taken in its easiest direction, though a real polycrystal needs the harder ones too.", "clean_boundary": {"method": "r²SCAN", "crystal": "hcp", "disorientation_deg": 84.59, "energy_J_m2": 0.97, "excess_volume_A": 0.09, "work_of_separation_J_m2": 5.69, "roomiest_hole_radius_A": 1.89, "roomiest_hole_radius_in_the_bulk_A": 1.89, "repeat_in_coincidence_cells": 1, "found_by": "A search of 2,447 trials on interatomic potentials, ranked by the learned PET-MAD, varied the grains' slide, the boundary's number of atoms and its repeat, at the crystal's composition. r²SCAN relaxed the lowest candidates, and this is the lowest of those that ended soundly, or the simplest that ties with it."}, "doubts": ["Some of these results are doubtful; see the notes after them."], "in_the_perfect_crystal": [{"defect": "Cu on a site", "searched": {"PET-MAD": {"starts": 5, "forms": 1}, "r²SCAN": {"forms": 1}}, "forms": [{"form": "A", "Cu": {"neighbours_A": {"Ru": [2.65, 2.65, 2.65, 2.65, 2.65, 2.65, 2.71, 2.71, 2.71, 2.71, 2.71, 2.71]}, "next_atom_beyond_those_A": 3.78, "Voronoi_volume_A3": 13.6, "from_the_nearest_Ru_site_A": 0.0, "Bader_charge_e": 0.07}, "over_the_lowest_form_eV": {"r²SCAN": 0.0}}], "lowest_form_over_the_lowest_state_of_Cu_here_eV": {"r²SCAN": 0.0, "PBEsol": 0.0, "RPBE": 0.0}}, {"defect": "Cu in place of Ru, with one Ru vacancy", "searched": {"PET-MAD": {"starts": 40, "forms": 9, "paths": 29}, "r²SCAN": {"forms": 6, "paths": 2, "further_tops_looked_at": 2}}, "forms": [{"form": "A", "Cu": {"neighbours_A": {"Ru": [2.62, 2.62, 2.65, 2.67, 2.67, 2.67, 2.67, 2.7, 2.7, 2.72, 2.72]}, "next_atom_beyond_those_A": 3.76, "Voronoi_volume_A3": 14.6, "from_the_nearest_Ru_site_A": 0.03, "Bader_charge_e": 0.06}, "emptiest_Ru_site_before_it_was_emptied": {"neighbours_A": {"Ru": [2.64, 2.64, 2.64, 2.64, 2.64, 2.64, 2.7, 2.7, 2.7, 2.7, 2.7, 2.7]}, "next_atom_beyond_those_A": 3.78, "Voronoi_volume_A3": 13.5}, "nearest_atom_to_that_site_now_A": 2.61, "Cu_to_that_A": 2.62, "over_the_lowest_form_eV": {"r²SCAN": 0.0}}, {"form": "B", "Cu": {"neighbours_A": {"Ru": [2.64, 2.64, 2.64, 2.64, 2.65, 2.65, 2.69, 2.7, 2.71, 2.72, 2.76]}, "next_atom_beyond_those_A": 3.75, "Voronoi_volume_A3": 14.6, "from_the_nearest_Ru_site_A": 0.02, "Bader_charge_e": 0.05}, "emptiest_Ru_site_before_it_was_emptied": {"neighbours_A": {"Ru": [2.64, 2.64, 2.64, 2.64, 2.64, 2.64, 2.7, 2.7, 2.7, 2.7, 2.7, 2.7]}, "next_atom_beyond_those_A": 3.78, "Voronoi_volume_A3": 13.5}, "nearest_atom_to_that_site_now_A": 2.61, "Cu_to_that_A": 2.69, "over_the_lowest_form_eV": {"r²SCAN": 0.03}}], "lowest_form_over_the_lowest_state_of_Cu_here_eV": {"r²SCAN": 2.62, "PBEsol": 2.83, "RPBE": 2.45}, "main_hops": [{"hop": 1, "between_forms": ["A", "A"], "atoms_that_move_A": [["Cu", 2.59]], "Cu_at_the_top": {"neighbours_A": {"Ru": [2.42, 2.42, 2.42, 2.42]}, "next_atom_beyond_those_A": 2.97, "Voronoi_volume_A3": 17.1, "Bader_charge_e": 0.15}, "top_over_its_two_ends_eV": {"r²SCAN": [1.29, 1.29]}, "top_over_the_lowest_form_eV": {"r²SCAN": 1.29}}, {"hop": 2, "between_forms": ["A", "B"], "atoms_that_move_A": [["Ru", 2.6]], "Ru_at_the_top": {"neighbours_A": {"Ru": [2.42, 2.45, 2.46], "Cu": [2.48]}, "next_atom_beyond_those_A": 2.92, "Voronoi_volume_A3": 17.2, "Bader_charge_e": 0.05}, "top_over_its_two_ends_eV": {"r²SCAN": [2.12, 2.09]}, "top_over_the_lowest_form_eV": {"r²SCAN": 2.12}}], "lowest_route_in_any_direction": {"hops_in_a_repeat": 6, "repeat_A": 4.26, "highest_hop": 2, "migration_barrier_eV": {"r²SCAN": 2.12, "PBEsol": 2.18, "RPBE": 1.98}}}, {"defect": "Cu as an interstitial, or on a site beside an interstitial Ru atom", "not_calculated": "The learned potential put this defect's forms, and any routes that it found, over 1 eV above another's."}], "at_the_boundary": [{"defect": "Cu on a site", "searched": {"PET-MAD": {"starts": 22, "forms": 6}, "r²SCAN": {"forms": 1}}, "forms": [{"form": "A", "Cu": {"height_A": 0.0, "neighbours_A": {"Ru": [2.53, 2.53, 2.53, 2.53, 2.59, 2.59, 2.59, 2.59, 2.64, 2.73, 2.73]}, "next_atom_beyond_those_A": 3.51, "Voronoi_volume_A3": 12.8, "from_the_nearest_Ru_site_A": 0.08, "Bader_charge_e": 0.03}, "over_the_lowest_form_eV": {"r²SCAN": 0.0}}], "lowest_form_over_the_lowest_state_of_Cu_here_eV": {"r²SCAN": 0.0, "PBEsol": 0.0, "RPBE": 0.0}}, {"defect": "Cu in place of Ru, with one Ru vacancy", "searched": {"PET-MAD": {"starts": 122, "forms": 99, "paths": 299}, "r²SCAN": {"forms": 13, "paths": 14, "further_tops_looked_at": 6}}, "forms": [{"form": "A", "Cu": {"height_A": 0.0, "neighbours_A": {"Ru": [2.5, 2.5, 2.52, 2.52, 2.57, 2.57, 2.57, 2.57, 2.62, 2.75]}, "next_atom_beyond_those_A": 3.47, "Voronoi_volume_A3": 13.0, "from_the_nearest_Ru_site_A": 0.08, "Bader_charge_e": -0.0}, "emptiest_Ru_site_before_it_was_emptied": {"height_A": 0.0, "neighbours_A": {"Ru": [2.53, 2.53, 2.53, 2.53, 2.59, 2.64, 2.64, 2.64, 2.64, 2.7, 2.7]}, "next_atom_beyond_those_A": 3.55, "Voronoi_volume_A3": 12.9}, "nearest_atom_to_that_site_now_A": 2.41, "Cu_to_that_A": 2.72, "over_the_lowest_form_eV": {"r²SCAN": 0.0}}, {"form": "B", "Cu": {"height_A": 1.98, "neighbours_A": {"Ru": [2.47, 2.52, 2.55, 2.55, 2.55, 2.68, 2.7, 2.71, 2.93, 2.95, 2.99]}, "next_atom_beyond_those_A": 3.54, "Voronoi_volume_A3": 14.2, "from_the_nearest_Ru_site_A": 0.07, "Bader_charge_e": 0.02}, "emptiest_Ru_site_before_it_was_emptied": {"height_A": 1.95, "neighbours_A": {"Ru": [2.53, 2.53, 2.59, 2.6, 2.6, 2.67, 2.67, 2.7, 2.7, 2.81, 2.93, 2.93]}, "next_atom_beyond_those_A": 3.66, "Voronoi_volume_A3": 13.6}, "nearest_atom_to_that_site_now_A": 2.37, "Cu_to_that_A": 2.73, "over_the_lowest_form_eV": {"r²SCAN": 0.9}}, {"form": "C", "Cu": {"height_A": 1.32, "neighbours_A": {"Ru": [2.51, 2.61, 2.62, 2.66, 2.67, 2.69, 2.72, 2.76, 2.79, 2.8, 2.84]}, "next_atom_beyond_those_A": 3.5, "Voronoi_volume_A3": 14.8, "from_the_nearest_Ru_site_A": 0.38, "Bader_charge_e": 0.06}, "emptiest_Ru_site_before_it_was_emptied": {"height_A": 2.92, "neighbours_A": {"Ru": [2.6, 2.6, 2.63, 2.63, 2.63, 2.65, 2.65, 2.7, 2.7, 2.74, 2.74, 2.94]}, "next_atom_beyond_those_A": 3.77, "Voronoi_volume_A3": 13.6}, "nearest_atom_to_that_site_now_A": 2.27, "Cu_to_that_A": 2.4, "over_the_lowest_form_eV": {"r²SCAN": 0.99}}, {"form": "D", "Cu": {"height_A": 1.31, "neighbours_A": {"Ru": [2.56, 2.57, 2.57, 2.62, 2.64, 2.72, 2.72, 2.72, 2.72, 2.75, 2.96]}, "next_atom_beyond_those_A": 3.48, "Voronoi_volume_A3": 14.4, "from_the_nearest_Ru_site_A": 0.1, "Bader_charge_e": 0.03}, "emptiest_Ru_site_before_it_was_emptied": {"height_A": 1.31, "neighbours_A": {"Ru": [2.62, 2.64, 2.64, 2.65, 2.65, 2.67, 2.67, 2.7, 2.7, 2.71, 2.71, 2.81]}, "next_atom_beyond_those_A": 3.66, "Voronoi_volume_A3": 13.6}, "nearest_atom_to_that_site_now_A": 2.47, "Cu_to_that_A": 2.72, "over_the_lowest_form_eV": {"r²SCAN": 1.11}}, {"form": "E", "Cu": {"height_A": 3.03, "neighbours_A": {"Ru": [2.51, 2.52, 2.54, 2.56, 2.57, 2.6, 2.62, 2.69, 2.75, 2.79]}, "next_atom_beyond_those_A": 3.33, "Voronoi_volume_A3": 14.4, "from_the_nearest_Ru_site_A": 0.22, "Bader_charge_e": 0.04}, "emptiest_Ru_site_before_it_was_emptied": {"height_A": 1.31, "neighbours_A": {"Ru": [2.62, 2.64, 2.64, 2.65, 2.65, 2.67, 2.67, 2.7, 2.7, 2.71, 2.71, 2.81]}, "next_atom_beyond_those_A": 3.66, "Voronoi_volume_A3": 13.6}, "nearest_atom_to_that_site_now_A": 2.32, "Cu_to_that_A": 2.58, "over_the_lowest_form_eV": {"r²SCAN": 1.31}}], "lowest_form_over_the_lowest_state_of_Cu_here_eV": {"r²SCAN": 1.36, "PBEsol": 1.48, "RPBE": 1.29}, "main_hops": [{"hop": 1, "between_forms": ["C", "E"], "atoms_that_move_A": [["Cu", 2.36]], "Cu_at_the_top": {"height_A": 2.21, "neighbours_A": {"Ru": [2.38, 2.39, 2.48, 2.49, 2.72, 2.85, 2.97]}, "next_atom_beyond_those_A": 3.1, "Voronoi_volume_A3": 16.4, "Bader_charge_e": 0.12}, "top_over_its_two_ends_eV": {"r²SCAN": [1.01, 0.69]}, "top_over_the_lowest_form_eV": {"r²SCAN": 2.0}}, {"hop": 2, "between_forms": ["B", "B"], "atoms_that_move_A": [["Cu", 2.76]], "Cu_at_the_top": {"height_A": 2.08, "neighbours_A": {"Ru": [2.29, 2.31, 2.37, 2.75, 2.75, 2.76]}, "next_atom_beyond_those_A": 3.25, "Voronoi_volume_A3": 16.9, "Bader_charge_e": 0.11}, "top_over_its_two_ends_eV": {"r²SCAN": [1.4, 1.4]}, "top_over_the_lowest_form_eV": {"r²SCAN": 2.3}}, {"hop": 3, "between_forms": ["E", "one that isn't listed"], "atoms_that_move_A": [["Ru", 2.31]], "Ru_at_the_top": {"height_A": 2.29, "neighbours_A": {"Ru": [2.4, 2.48, 2.48], "Cu": [2.44]}, "next_atom_beyond_those_A": 2.79, "Voronoi_volume_A3": 16.4, "Bader_charge_e": 0.04}, "top_over_the_lowest_form_eV": {"r²SCAN": 2.5}}, {"hop": 4, "between_forms": ["C", "D"], "atoms_that_move_A": [["Ru", 2.35]], "Ru_at_the_top": {"height_A": 2.11, "neighbours_A": {"Ru": [2.44, 2.51, 2.55, 2.57], "Cu": [2.45]}, "next_atom_beyond_those_A": 2.89, "Voronoi_volume_A3": 16.6, "Bader_charge_e": 0.03}, "top_over_its_two_ends_eV": {"r²SCAN": [1.59, 1.46]}, "top_over_the_lowest_form_eV": {"r²SCAN": 2.57}}], "lowest_route_along_[1-210]": {"hops_in_a_repeat": 8, "repeat_A": {"[1-210]": 2.7, "[10-1-1]": 0.0}, "highest_hop": 2, "migration_barrier_eV": {"r²SCAN": 2.3, "PBEsol": 2.47, "RPBE": 2.1}}, "lowest_route_along_[10-1-1]": {"hops_in_a_repeat": 12, "repeat_A": {"[1-210]": 0.0, "[10-1-1]": 6.33}, "highest_hop": 4, "migration_barrier_eV": {"r²SCAN": 2.57, "PBEsol": 2.69, "RPBE": 2.34}}}, {"defect": "Cu as an interstitial, or on a site beside an interstitial Ru atom", "searched": {"PET-MAD": {"starts": 142, "forms": 47, "paths": 815}, "r²SCAN": {"forms": 15, "paths": 12, "further_tops_looked_at": 12}}, "forms": [{"form": "A", "Cu": {"height_A": 1.03, "neighbours_A": {"Ru": [2.23, 2.23, 2.24, 2.29, 2.47, 2.47]}, "next_atom_beyond_those_A": 3.06, "Voronoi_volume_A3": 12.3, "from_the_nearest_Ru_site_A": 1.69, "Bader_charge_e": -0.02}, "over_the_lowest_form_eV": {"r²SCAN": 0.0}}, {"form": "B", "Cu": {"height_A": 1.37, "neighbours_A": {"Ru": [2.64, 2.66, 2.67, 2.68, 2.68, 2.7, 2.7, 2.72, 2.74, 2.79, 2.79, 2.87]}, "next_atom_beyond_those_A": 3.45, "Voronoi_volume_A3": 14.4, "from_the_nearest_Ru_site_A": 0.07, "Bader_charge_e": 0.1}, "Ru_atom_farthest_off_a_site": {"height_A": 0.63, "neighbours_A": {"Ru": [2.25, 2.27, 2.32, 2.46, 2.7, 2.74, 2.79, 2.8]}, "next_atom_beyond_those_A": 2.97, "Voronoi_volume_A3": 13.1, "from_the_nearest_Ru_site_A": 1.43}, "Cu_to_that_A": 3.45, "host_atoms_well_off_their_sites": 2, "over_the_lowest_form_eV": {"r²SCAN": 0.74}}, {"form": "C", "Cu": {"height_A": 1.56, "neighbours_A": {"Ru": [2.42, 2.52, 2.55, 2.55, 2.56, 2.58, 2.62, 2.7, 2.7, 2.84, 2.96, 3.15]}, "next_atom_beyond_those_A": 3.62, "Voronoi_volume_A3": 13.2, "from_the_nearest_Ru_site_A": 0.8, "Bader_charge_e": 0.04}, "Ru_atom_farthest_off_a_site": {"height_A": 3.74, "neighbours_A": {"Ru": [2.26, 2.27, 2.33, 2.47, 2.63, 2.66, 2.72, 2.74]}, "next_atom_beyond_those_A": 2.86, "Voronoi_volume_A3": 12.8, "from_the_nearest_Ru_site_A": 1.38}, "Cu_to_that_A": 4.38, "host_atoms_well_off_their_sites": 3, "over_the_lowest_form_eV": {"r²SCAN": 0.84}}, {"form": "D", "Cu": {"height_A": 1.16, "neighbours_A": {"Ru": [2.59, 2.59, 2.63, 2.63, 2.63, 2.69, 2.69, 2.73, 2.74, 2.84, 2.84, 2.85, 3.1]}, "next_atom_beyond_those_A": 3.55, "Voronoi_volume_A3": 13.9, "from_the_nearest_Ru_site_A": 0.33, "Bader_charge_e": 0.1}, "Ru_atom_farthest_off_a_site": {"height_A": 3.76, "neighbours_A": {"Ru": [2.26, 2.26, 2.33, 2.47, 2.65, 2.65, 2.73, 2.73]}, "next_atom_beyond_those_A": 2.85, "Voronoi_volume_A3": 12.8, "from_the_nearest_Ru_site_A": 1.39}, "Cu_to_that_A": 2.85, "host_atoms_well_off_their_sites": 3, "over_the_lowest_form_eV": {"r²SCAN": 1.06}}], "lowest_form_over_the_lowest_state_of_Cu_here_eV": {"r²SCAN": 3.37, "PBEsol": 3.56, "RPBE": 3.22}, "main_hops": [{"hop": 1, "between_forms": ["A", "A"], "atoms_that_move_A": [["Cu", 2.69]], "Cu_at_the_top": {"height_A": 1.19, "neighbours_A": {"Ru": [2.1, 2.2, 2.39, 2.39, 2.51, 2.51]}, "next_atom_beyond_those_A": 2.71, "Voronoi_volume_A3": 12.0, "Bader_charge_e": -0.04}, "top_over_its_two_ends_eV": {"r²SCAN": [0.72, 0.72]}, "top_over_the_lowest_form_eV": {"r²SCAN": 0.72}}, {"hop": 2, "between_forms": ["C", "A"], "atoms_that_move_A": [["Ru", 1.39], ["Ru", 1.35], ["Ru", 1.16], ["Cu", 1.12], ["Ru", 0.82]], "Cu_at_the_top": {"height_A": 1.46, "neighbours_A": {"Ru": [2.3, 2.45, 2.47, 2.49, 2.53, 2.55, 2.7, 2.71, 2.75, 2.79]}, "next_atom_beyond_those_A": 3.11, "Voronoi_volume_A3": 12.8, "Bader_charge_e": 0.02}, "top_over_its_two_ends_eV": {"r²SCAN": [0.45, 1.29]}, "top_over_the_lowest_form_eV": {"r²SCAN": 1.29}}, {"hop": 3, "between_forms": ["B", "D"], "atoms_that_move_A": [["Ru", 1.83], ["Ru", 1.82], ["Ru", 1.35], ["Ru", 1.23], ["Ru", 1.11]], "Ru_at_the_top": {"height_A": 1.96, "neighbours_A": {"Ru": [2.24, 2.25, 2.4, 2.47, 2.52, 2.71], "Cu": [2.73]}, "next_atom_beyond_those_A": 2.9, "Voronoi_volume_A3": 13.0, "Bader_charge_e": -0.01}, "top_over_its_two_ends_eV": {"r²SCAN": [1.21, 0.89]}, "top_over_the_lowest_form_eV": {"r²SCAN": 1.95}}], "lowest_route_along_[1-210]": {"hops_in_a_repeat": 1, "repeat_A": {"[1-210]": 2.7, "[10-1-1]": 0.0}, "highest_hop": 1, "migration_barrier_eV": {"r²SCAN": 0.72, "PBEsol": 0.73, "RPBE": 0.67}}, "lowest_route_along_[10-1-1]": {"highest_hop": 3, "migration_barrier_eV": {"r²SCAN": 1.95, "PBEsol": 2.14, "RPBE": 1.69}}}], "result": {"in the perfect crystal": {"carried_in_r²SCAN_by": "Cu in place of Ru, with one Ru vacancy", "activation_energy_eV": {"r²SCAN": 4.74, "PBEsol": 5.02, "RPBE": 4.43}}, "along [1-210]": {"carried_in_r²SCAN_by": "Cu in place of Ru, with one Ru vacancy", "activation_energy_eV": {"r²SCAN": 3.65, "PBEsol": 3.95, "RPBE": 3.39}}, "along [10-1-1]": {"carried_in_r²SCAN_by": "Cu in place of Ru, with one Ru vacancy", "activation_energy_eV": {"r²SCAN": 3.93, "PBEsol": 4.17, "RPBE": 3.64}}, "easiest_top_over_the_lowest_state_in_the_perfect_crystal_eV": {"r²SCAN": 3.08, "PBEsol": 3.34, "RPBE": 2.9}, "easiest_direction_less_the_perfect_crystal_eV": {"r²SCAN": -1.09, "PBEsol": -1.07, "RPBE": -1.04}, "with_the_segregation_energy_counted": {"about": "That difference plus the segregation energy is the change in the activation energy of the flux of Cu, while it's dilute and in equilibrium with the perfect crystal. A strongly bound one soon fills its sites, and then gains less.", "easiest_direction_less_the_perfect_crystal_eV": {"r²SCAN": -1.66, "PBEsol": -1.68, "RPBE": -1.53}, "agreement": "The methods agree on the sign. In r²SCAN, PBEsol and RPBE that flux has a lower activation energy along the boundary. They span 0.15 eV, or 9% of the largest."}, "log10_rates": {"about": "The common logarithm of (kT/h) exp(−E/kT), per second, with that activation energy as E. The prefactor is assumed, and entropies and correlation are left out, so it may be off by a few powers of ten.", "at_100_C": {"easiest direction": {"r²SCAN": -36.4, "PBEsol": -40.5, "RPBE": -32.9, "spread": 7.6}, "perfect crystal": {"r²SCAN": -51.1, "PBEsol": -54.9, "RPBE": -46.9, "spread": 8.0}}, "at_400_C": {"easiest direction": {"r²SCAN": -14.2, "PBEsol": -16.4, "RPBE": -12.2, "spread": 4.2}, "perfect crystal": {"r²SCAN": -22.3, "PBEsol": -24.4, "RPBE": -20.0, "spread": 4.4}}}}, "structures": {"of": "Cu in place of Ru, with one Ru vacancy, at the boundary, relaxed in r²SCAN", "cell_A": [[5.4082, 6.3328, 0.0], [-5.4082, 6.3328, 0.0], [0.0, 0.0, 25.3881]], "boundary_at_z_A": 12.69, "symbols": "Ru Ru Ru Ru Ru Ru Ru Ru Ru Ru Ru Ru Ru Ru Ru Ru Ru Ru Ru Ru Ru Ru Ru Ru Ru Ru Ru Ru Ru Ru Ru Ru Ru Ru Ru Ru Ru Ru Ru Ru Ru Ru Ru Ru Ru Ru Ru Ru Ru Ru Ru Ru Ru Ru Ru Ru Ru Ru Ru Ru Ru Ru Ru Ru Ru Ru Ru Ru Ru Ru Ru Ru Ru Ru Ru Ru Ru Ru Ru Ru Ru Ru Ru Ru Ru Ru Ru Ru Ru Ru Ru Ru Ru Ru Ru Ru Ru Ru Ru Ru Ru Ru Ru Ru Ru Ru Ru Ru Ru Ru Ru Ru Ru Ru Ru Ru Ru Ru Ru Ru Ru Ru Ru Ru Ru Ru Cu", "lowest_form_A": [[-2.7, 10.18, 0.0], [-2.7, 7.59, 0.0], [-1.35, 12.03, 1.31], [-1.35, 9.3, 1.95], [-1.35, 9.3, 23.44], [-1.35, 12.03, 24.08], [0.0, 3.85, 0.0], [0.0, 1.26, 0.0], [1.35, 5.7, 1.31], [1.35, 2.97, 1.95], [1.35, 2.97, 23.44], [1.35, 5.7, 24.08], [0.0, 10.18, 0.0], [0.0, 7.59, 0.0], [1.35, 12.03, 1.31], [1.35, 9.3, 1.95], [1.35, 9.3, 23.44], [1.35, 12.03, 24.08], [2.7, 10.18, 0.0], [2.7, 7.59, 0.0], [4.06, 12.03, 1.31], [4.06, 9.3, 1.95], [4.06, 9.3, 23.44], [4.06, 12.03, 24.08], [-2.7, 7.3, 2.94], [-2.7, 11.05, 3.47], [-1.35, 9.06, 4.55], [-1.35, 6.48, 5.05], [-2.7, 10.79, 6.12], [-2.7, 8.2, 6.66], [-1.35, 12.52, 7.7], [-1.35, 9.93, 8.2], [-2.7, 7.93, 9.32], [-2.7, 11.68, 9.85], [-1.35, 9.7, 10.78], [-1.34, 6.98, 11.38], [-2.72, 11.36, 12.7], [-1.34, 6.98, 14.0], [-1.35, 9.7, 14.6], [-2.7, 11.68, 15.53], [-2.7, 7.93, 16.07], [-1.35, 9.92, 17.19], [-1.35, 12.52, 17.68], [-2.7, 8.2, 18.73], [-2.7, 10.79, 19.27], [-1.35, 6.47, 20.34], [-1.35, 9.06, 20.84], [-2.7, 11.05, 21.92], [-2.7, 7.3, 22.45], [0.0, 0.97, 2.94], [0.0, 4.72, 3.47], [1.35, 2.73, 4.56], [1.35, 0.14, 5.05], [0.0, 4.45, 6.13], [0.0, 1.86, 6.66], [1.36, 6.18, 7.72], [1.35, 3.6, 8.24], [0.0, 1.6, 9.32], [-0.0, 5.34, 9.84], [1.31, 3.35, 10.86], [1.34, 0.66, 11.4], [0.01, 4.95, 12.69], [1.34, 0.66, 13.99], [1.31, 3.35, 14.52], [-0.0, 5.34, 15.55], [0.0, 1.6, 16.06], [1.35, 3.6, 17.14], [1.36, 6.18, 17.67], [0.0, 1.86, 18.73], [0.0, 4.45, 19.26], [1.35, 0.14, 20.34], [1.35, 2.73, 20.83], [0.0, 4.72, 21.92], [0.0, 0.97, 22.45], [0.0, 7.3, 2.94], [0.0, 11.05, 3.46], [1.35, 9.07, 4.54], [1.35, 6.48, 5.05], [-0.0, 10.8, 6.1], [0.0, 8.19, 6.65], [1.36, 12.52, 7.7], [1.35, 9.92, 8.19], [-0.0, 7.92, 9.28], [0.0, 11.7, 9.82], [1.35, 9.71, 10.74], [1.35, 6.96, 11.39], [0.06, 8.82, 12.69], [-0.01, 11.42, 12.69], [1.35, 6.96, 14.0], [1.35, 9.7, 14.65], [0.0, 11.7, 15.57], [-0.0, 7.92, 16.11], [1.35, 9.92, 17.2], [1.36, 12.52, 17.69], [0.0, 8.19, 18.74], [-0.0, 10.8, 19.28], [1.35, 6.48, 20.34], [1.35, 9.07, 20.84], [0.0, 11.05, 21.92], [0.0, 7.3, 22.45], [2.7, 7.3, 2.94], [2.7, 11.05, 3.46], [4.06, 9.06, 4.55], [4.06, 6.48, 5.05], [2.71, 10.8, 6.11], [2.71, 8.19, 6.66], [4.06, 12.51, 7.71], [4.06, 9.93, 8.24], [2.71, 7.92, 9.29], [2.71, 11.69, 9.84], [4.11, 9.68, 10.86], [4.07, 7.01, 11.4], [2.65, 8.81, 12.7], [2.72, 11.4, 12.69], [4.07, 7.0, 13.98], [4.11, 9.68, 14.53], [2.71, 11.69, 15.55], [2.71, 7.92, 16.09], [4.06, 9.93, 17.15], [4.06, 12.52, 17.68], [2.71, 8.19, 18.73], [2.71, 10.8, 19.28], [4.06, 6.48, 20.34], [4.06, 9.06, 20.84], [2.7, 11.05, 21.92], [2.7, 7.3, 22.45], [-2.69, 8.74, 12.7]], "top_of_the_easiest_route_A": [[-2.7, 10.18, 0.0], [-2.7, 7.59, 0.0], [-1.35, 12.03, 1.31], [-1.35, 9.3, 1.95], [-1.35, 9.3, 23.44], [-1.35, 12.03, 24.08], [0.0, 3.85, 0.0], [0.0, 1.26, 0.0], [1.35, 5.7, 1.31], [1.35, 2.97, 1.95], [1.35, 2.97, 23.44], [1.35, 5.7, 24.08], [0.0, 10.18, 0.0], [0.0, 7.59, 0.0], [1.35, 12.03, 1.31], [1.35, 9.3, 1.95], [1.35, 9.3, 23.44], [1.35, 12.03, 24.08], [2.7, 10.18, 0.0], [2.7, 7.59, 0.0], [4.06, 12.03, 1.31], [4.06, 9.3, 1.95], [4.06, 9.3, 23.44], [4.06, 12.03, 24.08], [-2.7, 7.31, 2.93], [-2.7, 11.06, 3.45], [-1.35, 9.07, 4.54], [-1.35, 6.47, 5.04], [-2.7, 10.8, 6.1], [-2.7, 8.2, 6.62], [-1.32, 12.54, 7.68], [-1.37, 9.95, 8.22], [-2.7, 7.83, 9.2], [-2.7, 11.85, 9.68], [-1.34, 6.9, 11.42], [-2.7, 8.76, 12.69], [-2.7, 11.41, 12.82], [-1.34, 6.98, 14.0], [-1.34, 9.66, 14.61], [-2.7, 11.67, 15.59], [-2.7, 7.93, 16.13], [-1.35, 9.93, 17.21], [-1.35, 12.52, 17.7], [-2.7, 8.19, 18.76], [-2.7, 10.79, 19.3], [-1.35, 6.47, 20.35], [-1.35, 9.06, 20.85], [-2.7, 11.05, 21.94], [-2.7, 7.3, 22.46], [0.0, 0.98, 2.93], [0.0, 4.73, 3.45], [1.35, 2.73, 4.54], [1.35, 0.14, 5.04], [0.01, 4.46, 6.08], [0.01, 1.88, 6.63], [1.32, 6.21, 7.68], [1.37, 3.62, 8.22], [0.01, 1.6, 9.28], [0.03, 5.32, 9.77], [1.35, 0.57, 11.42], [0.05, 2.51, 12.55], [-0.0, 5.09, 12.76], [1.35, 0.65, 14.0], [1.34, 3.33, 14.61], [0.0, 5.34, 15.6], [0.0, 1.59, 16.13], [1.36, 3.59, 17.21], [1.36, 6.18, 17.7], [0.0, 1.86, 18.76], [0.0, 4.46, 19.3], [1.35, 0.14, 20.35], [1.35, 2.73, 20.85], [0.0, 4.72, 21.94], [0.0, 0.97, 22.46], [0.0, 7.31, 2.93], [0.0, 11.06, 3.45], [1.35, 9.07, 4.54], [1.36, 6.47, 5.04], [-0.01, 10.8, 6.08], [-0.01, 8.21, 6.63], [1.35, 12.51, 7.69], [1.33, 9.93, 8.17], [-0.0, 7.93, 9.28], [-0.03, 11.65, 9.77], [1.37, 9.71, 10.73], [1.35, 6.9, 11.4], [-0.04, 8.84, 12.55], [0.01, 11.42, 12.76], [1.33, 7.01, 13.99], [1.33, 9.66, 14.6], [-0.0, 11.67, 15.6], [0.0, 7.93, 16.13], [1.35, 9.92, 17.2], [1.36, 12.51, 17.7], [0.0, 8.19, 18.76], [0.0, 10.79, 19.3], [1.35, 6.47, 20.35], [1.35, 9.06, 20.85], [0.0, 11.05, 21.94], [0.0, 7.3, 22.46], [2.7, 7.31, 2.92], [2.7, 11.06, 3.45], [4.06, 9.06, 4.54], [4.05, 6.47, 5.04], [2.7, 10.8, 6.08], [2.7, 8.21, 6.62], [4.06, 12.51, 7.69], [4.08, 9.93, 8.17], [2.71, 8.0, 9.25], [2.71, 11.68, 9.78], [4.04, 9.71, 10.73], [4.07, 6.9, 11.4], [2.71, 8.8, 12.67], [2.71, 11.37, 12.72], [4.08, 7.01, 13.99], [4.08, 9.66, 14.6], [2.71, 11.66, 15.59], [2.71, 7.93, 16.12], [4.06, 9.92, 17.2], [4.06, 12.51, 17.7], [2.71, 8.19, 18.76], [2.7, 10.79, 19.3], [4.06, 6.47, 20.35], [4.06, 9.06, 20.85], [2.7, 11.05, 21.94], [2.7, 7.3, 22.46], [-2.7, 9.74, 10.61]]}, "notes_on_the_results": {"doubts": ["For Cu as an interstitial, or on a site beside an interstitial Ru atom, at the boundary: its highest hop along [10-1-1] moves 5 atoms at once, by 7.3 Å in all, in a cell only 8.3 Å wide, so its barrier may depend on that width."]}, "run_times": ["search for forms and paths on the learned potential PET-MAD, 24 runs (95 to 129 atoms): 2 to 3,589 s each on 8 vCPUs (AMD EPYC, Intel Xeon).", "search for forms and paths on the learned potential PET-MAD, 3 runs (127 to 129 atoms): 49 to 3,031 s each on 16 vCPUs (AMD EPYC).", "r²SCAN relaxations of forms, paths and saddles in the DFT code, 72 runs (95 to 129 atoms): 133 to 9,377 s each on 8 vCPUs (AMD EPYC).", "r²SCAN single point, with a search for lower electronic states, in the DFT code, 11 runs (127 to 129 atoms): 40 to 60 s each on one H200.", "PBEsol stresses of the perfect crystal, for its lattice, in the DFT code (2 atoms): 13 s on 16 vCPUs (AMD EPYC).", "PBEsol single point, with a search for lower electronic states, in the DFT code, 2 runs (127 to 128 atoms): 21 to 26 s each on one H100.", "RPBE stresses of the perfect crystal, for its lattice, in the DFT code (2 atoms): 13 s on 16 vCPUs (AMD EPYC).", "RPBE single point, with a search for lower electronic states, in the DFT code, 2 runs (127 to 128 atoms): 21 to 29 s each on one H100.", "r²SCAN relaxations of forms, paths and saddles in the DFT code (127 atoms): 3,616 s on 32 vCPUs (Intel Xeon).", "r²SCAN single point, with a search for lower electronic states, in the DFT code, 6 runs (127 atoms): 44 to 53 s each on one H100.", "PBEsol single point, with a search for lower electronic states, in the DFT code, 3 runs (127 to 128 atoms): 277 to 317 s each on 16 vCPUs (AMD EPYC).", "RPBE single point, with a search for lower electronic states, in the DFT code, 3 runs (127 to 128 atoms): 300 to 338 s each on 16 vCPUs (AMD EPYC).", "PBEsol single point, with a search for lower electronic states, in the DFT code, 3 runs (129 atoms): 20 to 25 s each on one H200.", "RPBE single point, with a search for lower electronic states, in the DFT code, 3 runs (129 atoms): 21 to 28 s each on one H200.", "r²SCAN single point, with a search for lower electronic states, in the DFT code (128 atoms): 682 s on 16 vCPUs (AMD EPYC).", "r²SCAN single point, with a search for lower electronic states, in the DFT code, 6 runs (95 to 96 atoms): 554 to 676 s each on 8 vCPUs (AMD EPYC).", "PBEsol single point, with a search for lower electronic states, in the DFT code, 5 runs (95 to 96 atoms): 238 to 297 s each on 8 vCPUs (AMD EPYC).", "RPBE single point, with a search for lower electronic states, in the DFT code, 5 runs (95 to 96 atoms): 251 to 352 s each on 8 vCPUs (AMD EPYC)."]}